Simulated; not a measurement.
{"reaction": "Rh(Me-amd)(CO)2 + AlCl3 → RhCl(CO)2 + Al(Me-amd)Cl2", "what": "Exchange of ligands in the gas: Me-amd on Rh changes places with Cl on the Al of AlCl3.", "abbreviations": {"Me-amd": "N,N'-dimethylacetamidinate, C4H9N2"}, "about": "One reaction of two uncharged molecules in the gas. The first is a precursor for atomic layer or chemical vapour deposition, a fragment of one or the product of its earlier exchanges, and the other a co-reactant, etchant, by-product or radical that it may meet. Such reactions run where doses overlap, and are only analogues of those on a surface. The reaction was listed by rule, so the same pair may react faster in another way, and its molecules may never have been made. Each is taken as a monomer, though some, such as BH3 and many of Al's, dimerise. Formulas show which atoms are joined, and no multiple bonds.", "method": {"program": "PySCF 2.15.1, in Gaussian basis sets with density fitting. Elements beyond Kr have scalar-relativistic core potentials, and lighter ones no relativity.", "search": "The learned potential OrbMol-v2 searched each molecule's shapes, conformers and spins. It sought the path from random guesses with the bonds half made, and by drawing the free molecules together, and followed each saddle down on both sides. Isomers of one complex are taken to interconvert freely.", "structures": "The lowest few forms of each molecule and the lowest path's saddles were relaxed in ωB97X-D3(BJ), in def2-TZVP with def2-SVP on C and H. So were that path's intermediates, and the reactants' complex and the deepest one where the potential binds them by over 34 kJ/mol, in one whole spin. That functional also gave the harmonic vibrations (by finite differences), the dipoles, the Mayer bond orders and the Hirshfeld charges, whose free atoms are spherical, spin-restricted Hartree–Fock ones.", "energies": "Single points on those structures in def2-TZVPD, with no counterpoise correction. ωB97M-V is the main method, and each molecule has the spin that is lowest in it. Open shells are unrestricted, and so is a singlet saddle, pair's complex or molecule with a partly filled d shell, where ωB97X-D3(BJ) finds that lower. Those states were tested for stability only in that functional, from which the others start. The d⁰ molecules of Cr, Ru and Os were tested too, unless a doubt says otherwise, but are taken as open shells only where all four functionals prefer that by 8 kJ/mol or more, since exact exchange favours it. Other singlet molecules are restricted and untested. r²SCAN has no exact exchange, and usually puts barriers too low. Spin–orbit coupling is left out, but for the levels of free O, OH and halogen atoms, which are from separate first-order PBE0 runs in our DFT code.", "thermal_terms": "Ideal gases at 1 bar, of rigid rotors with unscaled harmonic vibrations, each in one conformer. The entropy of modes under about 100 cm⁻¹ is damped by Grimme's formula. All the methods share these terms.", "rates": "Transition-state theory from the free reactants over each saddle, with Eckart's tunnelling. That is in series with their meeting, as hard spheres 5 Å across, and with the products' parting, by detailed balance with such a meeting (or for a single product, with its falling apart at kT/h). They're forward rates, in the limit of high pressure, with any complex in a steady state. An error of 10 kJ/mol changes one eightfold at 300 °C. The shared entropies' error can be tenfold too, and isn't in the spread."}, "known_errors": ["Against measurements on small molecules, ωB97M-V missed three of our five marks. Its reaction enthalpies are off by 7 kJ/mol on average (8%) in 27 cases with no transition metal, which passed, and by 20 (24%) in 14 with one, which missed. Its 16 rates of abstraction are off threefold on average, which passed. Its 12 other rates are off twentyfold, and their changes between like cases by 106%, which missed. The worst are its only two of transition metals: Ti(NMe2)4 with NH3 is ten million times too slow, for no known reason, and Fe(CO)4 with H2, which changes spin, 20,000 times too fast. Its 20 activation energies are off by 7 kJ/mol (42%), which missed. In that order CCSD(T), which lacks that Ti case, is off by 6%, 16%, elevenfold, eightfold and 21%. Four more cases have no calculated rate. Nearly all the rates are of silanes and germanes, and none is of Mo, W, Ru, Rh or Ir, nor of an exchange between centres, a silylation, an addition to an oxo or a transfer of O.", "In 47 random cases with a rate, most of them small, a separate search from other random starts gave one over ten times higher in 1 (2%), by 300,000 times, and over ten times lower in 2.", "DFT refines only the potential's lowest saddle for a stage, unless that fails. "], "molecules": {"Rh(Me-amd)(CO)2": {"spin": "singlet", "reacting_bonds": ["Rh–N 2.07 Å, order 0.47; summed over that group's 2 donor atoms, 0.93"], "charges_e": ["Rh +0.22"], "dipole_D": 3.68, "symmetry_number": 1}, "AlCl3": {"spin": "singlet", "reacting_bonds": ["Al–Cl 2.07 Å, order 1.27"], "charges_e": ["Al +0.54"], "dipole_D": 0.0, "symmetry_number": 6}, "RhCl(CO)2": {"spin": "singlet", "reacting_bonds": ["Rh–Cl 2.24 Å, order 0.84"], "charges_e": ["Rh +0.27"], "dipole_D": 3.4, "symmetry_number": 1}, "Al(Me-amd)Cl2": {"spin": "singlet", "reacting_bonds": ["Al–N 1.90 Å, order 0.73; summed over that group's 2 donor atoms, 1.46"], "charges_e": ["Al +0.46"], "dipole_D": 6.82, "symmetry_number": 2}}, "reaction_enthalpy_at_298_K_kJ_mol": {"ωB97M-V": -24.1, "PW6B95-D3(BJ)": -28.7, "PBE0-D3(BJ)": -26.3, "r²SCAN-D4": -17.2, "range": "11.5 kJ/mol, 48% of their mean size", "signs": "agree"}, "of_which_zero_point_kJ_mol": 0.2, "reaction_entropy_at_298_K_J_mol_K": 17.4, "ωB97M-V_reaction_free_energy_at_1_bar_kJ_mol": {"100 °C": -30.3, "200 °C": -31.7, "300 °C": -33.0, "400 °C": -34.2}, "paths": [{"whole_spin": "singlet", "tries": 64, "path": "The lowest found. A lower one may exist.", "stages": [{"saddle_between": "the reactants' complex and an intermediate with both the old and the new bonds, by descents on the potential, whose saddle is like this one", "imaginary_mode_cm-1": "76i", "enthalpy_over_the_free_reactants_at_298_K_kJ_mol": {"ωB97M-V": -152.5, "PW6B95-D3(BJ)": -147.2, "PBE0-D3(BJ)": -146.7, "r²SCAN-D4": -140.5, "range": "12.0 kJ/mol, 8% of their mean size", "signs": "agree"}, "of_which_zero_point_kJ_mol": 6.6, "entropy_at_298_K_J_mol_K": -198.8, "parting": ["Rh–N 2.07 Å, order 0.34; summed over that group's 2 donor atoms, 0.48", "Al–Cl 2.17 Å, order 0.89"], "forming": ["Rh–Cl 2.61 Å, order 0.39", "Al–N 1.89 Å, order 0.71"], "charge_on_the_first_reactants_atoms_e": 0.3, "structure_Å": "Rh 0.00 0.00 0.00; C 2.12 -0.42 2.34; H 2.93 -0.22 1.62; H 2.43 -0.03 3.32; H 1.99 -1.51 2.42; N 0.90 0.18 1.85; C 0.10 0.96 2.50; C 0.16 1.30 3.96; H 1.07 0.92 4.44; H -0.71 0.87 4.47; H 0.12 2.39 4.07; N -0.89 1.51 1.69; C -2.22 1.63 2.29; H -2.55 0.67 2.71; H -2.26 2.40 3.09; H -2.93 1.93 1.51; C -0.94 0.03 -1.63; O -1.51 0.08 -2.61; C 0.15 -1.83 -0.11; O 0.26 -2.97 -0.14; Al -0.42 3.00 0.62; Cl 1.24 2.24 -0.54; Cl 0.17 4.59 1.90; Cl -2.05 3.40 -0.67"}, {"saddle_between": "an intermediate with both the old and the new bonds and the products' complex, by descents in DFT", "imaginary_mode_cm-1": "52i", "enthalpy_over_the_free_reactants_at_298_K_kJ_mol": {"ωB97M-V": -120.1, "PW6B95-D3(BJ)": -117.5, "PBE0-D3(BJ)": -113.2, "r²SCAN-D4": -103.2, "range": "16.9 kJ/mol, 15% of their mean size", "signs": "agree"}, "of_which_zero_point_kJ_mol": 8.2, "entropy_at_298_K_J_mol_K": -201.9, "parting": ["Rh–N 2.17 Å, order 0.26", "Al–Cl 2.89 Å, order 0.22"], "forming": ["Rh–Cl 2.34 Å, order 0.63", "Al–N 1.94 Å, order 0.64; summed over that group's 2 donor atoms, 1.33"], "charge_on_the_first_reactants_atoms_e": 0.35, "structure_Å": "Rh 0.00 0.00 0.00; C -0.25 -0.34 4.71; H -1.05 -1.07 4.87; H -0.69 0.67 4.68; H 0.46 -0.39 5.54; N 0.47 -0.55 3.48; C 0.23 -1.42 2.56; C -0.77 -2.53 2.57; H -0.24 -3.49 2.71; H -1.51 -2.42 3.38; H -1.29 -2.56 1.60; N 1.07 -1.20 1.45; C 1.74 -2.41 0.92; H 1.02 -3.12 0.48; H 2.45 -2.10 0.14; H 2.31 -2.92 1.72; C -0.90 1.16 -1.16; O -1.45 1.89 -1.83; C 0.21 -1.25 -1.35; O 0.31 -2.02 -2.20; Al 2.02 0.11 2.50; Cl -0.33 1.59 1.68; Cl 3.50 -0.95 3.63; Cl 3.00 1.77 1.66"}], "lowest_complexes_found": [{"what": "an intermediate with both the old and the new bonds", "enthalpy_over_the_free_reactants_at_298_K_kJ_mol": {"ωB97M-V": -186.6, "PW6B95-D3(BJ)": -183.2, "PBE0-D3(BJ)": -180.7, "r²SCAN-D4": -171.7, "range": "14.9 kJ/mol, 8% of their mean size", "signs": "agree"}, "entropy_at_298_K_J_mol_K": -189.5, "parting": ["Rh–N 2.06 Å, order 0.41; summed over that group's 2 donor atoms, 0.43", "Al–Cl 2.23 Å, order 0.75"], "forming": ["Rh–Cl 2.40 Å, order 0.53", "Al–N 1.87 Å, order 0.81"], "charge_on_the_first_reactants_atoms_e": 0.27}, {"what": "the reactants' complex", "enthalpy_over_the_free_reactants_at_298_K_kJ_mol": {"ωB97M-V": -179.2, "PW6B95-D3(BJ)": -173.3, "PBE0-D3(BJ)": -170.6, "r²SCAN-D4": -161.2, "range": "18.0 kJ/mol, 11% of their mean size", "signs": "agree"}, "entropy_at_298_K_J_mol_K": -187.7, "parting": ["Rh–N 2.07 Å, order 0.35; summed over that group's 2 donor atoms, 0.67", "Al–Cl 2.12 Å, order 1.08"], "forming": ["Rh–Cl 3.35 Å, order 0.08", "Al–N 1.94 Å, order 0.62"], "charge_on_the_first_reactants_atoms_e": 0.38}]}], "rates": {"°C": [100, 200, 300, 400], "log10_rate_constant_cm3_per_molecule_and_s": {"ωB97M-V": [-9.6, -9.6, -9.5, -9.5], "PW6B95-D3(BJ)": [-9.6, -9.6, -9.5, -9.5], "PBE0-D3(BJ)": [-9.6, -9.6, -9.5, -9.5], "r²SCAN-D4": [-9.6, -9.6, -9.5, -9.6], "range": [0.0, 0.0, 0.0, 0.1]}, "ωB97M-V_log10_chance_per_collision": [0.0, 0.0, 0.0, 0.0], "ωB97M-V_limited_at_300_°C_by": "the reactants' meeting, so this is only a ceiling, and the need to line up can make the real rate far lower", "ωB97M-V_tunnelling_factor_at_the_highest_saddle": [1.0, 1.0, 1.0, 1.0]}, "doubts": ["Some of these results are doubtful; see the notes after them."], "notes_on_the_results": {"doubts": ["Its highest saddle lies below the free reactants in electronic energy, where transition-state theory overstates the rate. No barrier was sought on the way into the complex before it.", "At 100 °C and 1 bar a complex's free energy in ωB97M-V is 85 kJ/mol under both the free reactants' and the products'. So once collisions have cooled it the pair can be held there, and the products may come far more slowly than this rate, which counts only free reactants."]}, "run_times": ["search over shapes, conformers and spins, with the learned potential OrbMol-v2, 4 runs (4 to 20 atoms): 13 to 113 s each on 4 vCPUs (AMD EPYC).", "ωB97X-D3(BJ) relaxations and vibrations, and single points in four functionals, in PySCF, 2 runs (6 to 20 atoms): 1,319 to 1,873 s each on 16 vCPUs (AMD EPYC).", "ωB97X-D3(BJ) relaxations and vibrations, and single points in four functionals, in PySCF (4 atoms): 68 s on 4 vCPUs (AMD EPYC).", "ωB97X-D3(BJ) relaxations and vibrations, and single points in four functionals, in PySCF (18 atoms): 1,350 s on 8 vCPUs (AMD EPYC).", "search for a reaction's path, with the learned potential OrbMol-v2 (24 atoms): 1,100 s on 16 vCPUs (AMD EPYC).", "ωB97X-D3(BJ) saddle search and vibrations, and single points in four functionals, in PySCF, 2 runs (24 atoms): 2,692 to 9,340 s each on 32 vCPUs (AMD EPYC).", "ωB97X-D3(BJ) relaxation of a complex, its vibrations, and single points in four functionals, in PySCF, 2 runs (24 atoms): 4,252 to 4,394 s each on 32 vCPUs (AMD EPYC, Intel Xeon)."]}